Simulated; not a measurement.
{"material": "F-43m BAs(110) on P4mm BaTiO₃(110)", "family": "junctions of semiconductors and insulators", "design": {"substrate": "BaTiO3", "film": "BAs", "fit": 1}, "method": "One abrupt interface between two stoichiometric slabs in vacuum, at 0 K, with the film strained to the substrate. Indices are on the axes of each space group's standard setting. Each crystal was relaxed beforehand in r²SCAN+rVV10 in VASP. The learned potential PET-MAD ranked its faces and endings, and with D3 chose the arrangement, and but for magnetic metals and some other magnets set the film's thinning and inner displacements and each slab's far face, which DFT holds as they are. r²SCAN+rVV10 in our DFT code (PAW, 480 eV, dipole correction) relaxed up to 6 Å on each side of the interface, and the same atoms of each slab alone, for up to three pairs of endings. The values are those of the pair with the highest work of separation less the cost of its two cuts, which is the potential's less what the bare slabs gain in DFT. Band edges are those of the unstrained bulk crystals in HSE06, plus any spin–orbit shift from r²SCAN in VASP, lined up by the atoms' potentials in each slab's middle, and followed to the interface along any field there.", "check_against_measurements": {"summary": "The valence offsets were compared with published measurements on 103 pairs, whatever face was measured, and the conduction offsets on 40, many of them derived from measured gaps. They were 0.91 and 0.93 eV off (root mean square). Half of the valence offsets were within 0.38 eV, but 19 missed by over 1 eV, and the worst by 3.9 eV. Sorted afterwards, those with a face that is said to be made neutral by a partly filled plane, or with a warning of a field, did no better than predicting no change, and those with a gap of over 6 eV were about 1.2 eV off. The work and the dipole are unchecked. About a fifth of the library was added after this comparison: most of its magnets, ordered alloys and semimetals, every crystal of over 24 atoms, and those with Pr, Nd or a noble gas.", "properties": {"valence offset": {"bar": "missed, with a mean error in a change of 0.92 eV, against a bar of 0.35 and 1.76 for predicting no change", "least_change_taken_as_resolved": "0.95 eV"}, "conduction offset": {"bar": "missed, with a mean error in a change of 0.70 eV, against a bar of 0.35 and 1.42 for predicting no change", "least_change_taken_as_resolved": "0.95 eV"}}}, "known_limit": "Our DFT code often warns that a k-mesh, which is shifted off Γ, lacks the crystal's symmetry. For 107 bulk crystals with that warning, the HSE06 gaps were within 0.1 eV of VASP's. Its effect on the slabs is untested.", "warnings": ["Nothing tests how far the two crystals would react in time, or whether this interface could be grown. Other faces, endings or oxygen contents can give very different values."], "caution": "Some of these results are doubtful; see the notes after them.", "substrate": {"formula": "BaTiO3", "space_group": "P4mm", "lattice_lengths_A": [3.976, 3.976, 4.038], "face": "(110)", "cells_in_the_ending": 1, "outer_planes_before_relaxing": "O, BaTiO at 1.4 Å, O₂ at 2.8 Å (the cut goes through a plane of O₂, and leaves it partly filled, with O)", "on_the_relaxed_bare_face": "each element's outermost atom lies at a depth of 0.0 Å for O, 1.0 Å for Ba and 1.3 Å for Ti", "hse06_gap_eV": 3.28, "r2scan_rvv10_gap_without_spin_orbit_coupling_eV": 2.21, "spin_orbit_coupling_included": true, "bare_ionisation_energy_eV": 6.94, "bare_electron_affinity_eV": 3.66}, "film": {"formula": "BAs", "space_group": "F-43m", "lattice_lengths_A": [4.78, 4.78, 4.78], "face": "(110)", "cells_in_the_ending": 1, "outer_planes_before_relaxing": "BAs, BAs at 1.7 Å", "on_the_relaxed_bare_face": "each element's outermost atom lies at a depth of 0.0 Å for As and 0.6 Å for B", "note": "The lattice lengths are the unstrained crystal's, and the bare levels the strained film's.", "hse06_gap_eV": 1.75, "r2scan_rvv10_gap_without_spin_orbit_coupling_eV": 1.34, "spin_orbit_coupling_included": true, "bare_ionisation_energy_eV": 5.23, "bare_electron_affinity_eV": 3.48}, "fit": "3 cells of BAs(110) on 2 of BaTiO₃(110), with [1-1-2] along [1-10], in 45.4 Å² and 154 atoms; the film is strained by −2.5% and −4.0% in the plane and +1.2% along its normal", "values": {"valence_offset_eV": 3.12, "conduction_offset_eV": 1.59, "work_of_separation_J_per_m2": 1.47, "shortest_distance_across_A": 1.42, "interface_dipole_eV": 1.41, "alignment": "staggered (type II), with the lower conduction edge in BaTiO₃ and the higher valence edge in BAs"}, "standard_errors": {"valence_offset_eV": 0.2, "conduction_offset_eV": 0.2, "interface_dipole_eV": 0.2}, "definitions": {"valence_offset_eV": "The film's valence edge less the substrate's.", "conduction_offset_eV": "The film's conduction edge less the substrate's.", "work_of_separation_J_per_m2": "The energy to part the interface into two relaxed slabs, with the film still strained.", "shortest_distance_across_A": "The shortest distance between an atom of the substrate and one of the film.", "interface_dipole_eV": "How far joining raises the film's levels against the substrate's, from where a common vacuum level puts them.", "standard_errors": "Rough allowances for tied endings, a field in a slab, charge in r²SCAN's bands or a semimetal's gap on the k-mesh. They aren't statistical, and leave out the method's own error."}, "search": ["the learned potential PET-MAD, with D3's dispersion, relaxed 32 placings, and has a work of separation of 1.67 J/m² for this one", "BaTiO₃ ends, before relaxing and in one cell of its face, in O, BaTiO at 1.4 Å, O₂ at 2.8 Å (the cut goes through a plane of O₂, and leaves it partly filled, with O)", "BAs ends, before relaxing and in one cell of its face, in BAs, BAs at 1.7 Å"], "other_endings": [], "bonding": "shortest distance across 1.42 Å (B–O, the film's atom first); contacts within 1.17 times their covalent radii and 0.7 Å of both atoms' shortest: B–O 4.4 per nm² at 1.42–1.45 Å, B–Ba 2.2 per nm² at 3.17 Å, As–Ba 4.4 per nm² at 3.18–3.22 Å", "structure": {"cell_A": [[0.0, 5.623, 0.0], [-8.076, 0.0, 0.0], [0.0, 0.0, 57.6]], "symbols": "O Ba Ti O O O Ba Ti O O O Ba Ti O O O Ba Ti O O O Ba Ti O O O Ba Ti O O O Ba Ti O O O Ba Ti O O O Ba Ti O O O Ba Ti O O O Ba Ti O O O Ba Ti O O O Ba Ti O O O Ba Ti O O B As B As B As B As B As B As B As B As B As B As B As B As B As B As B As B As B As B As B As B As B As B As B As B As B As B As B As B As B As B As B As B As B As B As B As B As B As B As B As B As B As B As", "substrate_atoms": 70, "positions_from_the_learned_potential_A": [[-2.06, 1.4, 7.17], [-4.04, 5.62, 8.19], [-1.98, 2.59, 8.43], [-0.07, 2.93, 8.35], [-2.08, 4.35, 9.68], [-2.05, 1.46, 9.84], [-4.02, 2.79, 11.19], [-1.93, 5.54, 11.15], [-0.09, 5.61, 11.14], [-2.06, 1.41, 12.57], [-2.06, 4.22, 12.57], [-4.03, 0.0, 13.98], [-1.95, 2.81, 13.98], [-0.08, 2.81, 13.98], [-2.06, 4.22, 15.38], [-2.06, 1.41, 15.38], [-4.03, 2.81, 16.79], [-1.95, 0.0, 16.79], [-0.08, 0.0, 16.79], [-2.06, 1.41, 18.2], [-2.06, 4.22, 18.2], [-4.03, 0.0, 19.6], [-1.95, 2.81, 19.6], [-0.08, 2.81, 19.6], [-2.06, 4.21, 21.06], [-2.06, 1.4, 21.04], [-4.02, 2.82, 22.36], [-1.92, 5.59, 22.39], [-0.08, 5.61, 22.44], [-2.03, 1.4, 23.83], [-2.06, 4.3, 23.91], [-4.02, 0.03, 25.19], [-1.98, 2.73, 25.08], [-0.14, 2.84, 25.21], [-2.31, 1.61, 26.62], [-6.1, 1.4, 7.17], [-0.0, 5.62, 8.19], [-6.02, 2.59, 8.43], [-4.11, 2.93, 8.35], [-6.12, 4.35, 9.68], [-6.09, 1.46, 9.84], [-8.06, 2.79, 11.19], [-5.97, 5.54, 11.15], [-4.13, 5.61, 11.14], [-6.1, 1.41, 12.57], [-6.1, 4.22, 12.57], [-8.06, 0.0, 13.98], [-5.99, 2.81, 13.98], [-4.12, 2.81, 13.98], [-6.1, 4.22, 15.38], [-6.1, 1.41, 15.38], [-8.06, 2.81, 16.79], [-5.99, 0.0, 16.79], [-4.12, 0.0, 16.79], [-6.1, 1.41, 18.2], [-6.1, 4.22, 18.2], [-8.06, 0.0, 19.6], [-5.99, 2.81, 19.6], [-4.12, 2.81, 19.6], [-6.1, 4.22, 21.06], [-6.1, 1.41, 21.08], [-8.05, 2.8, 22.42], [-6.01, 0.03, 22.41], [-4.16, 0.01, 22.46], [-6.17, 1.32, 23.98], [-6.15, 4.22, 23.89], [-0.04, 5.57, 25.51], [-5.93, 2.89, 25.14], [-4.1, 2.8, 25.01], [-5.76, 3.85, 26.73], [-2.07, 5.43, 49.86], [-2.84, 1.56, 50.43], [-4.92, 4.24, 48.53], [-2.9, 4.26, 48.49], [-2.23, 5.17, 46.77], [-2.9, 1.45, 46.8], [-2.23, 2.36, 45.08], [-2.9, 4.26, 45.08], [-2.23, 5.17, 43.37], [-2.9, 1.45, 43.37], [-2.23, 2.36, 41.66], [-2.9, 4.26, 41.66], [-2.23, 5.17, 39.95], [-2.9, 1.45, 39.95], [-4.92, 4.23, 38.24], [-2.9, 4.26, 38.24], [-2.23, 5.17, 36.53], [-2.9, 1.45, 36.52], [-2.23, 2.36, 34.81], [-2.9, 4.26, 34.81], [-2.23, 5.17, 33.1], [-2.9, 1.45, 33.1], [-2.23, 2.34, 31.37], [-2.9, 4.25, 31.37], [-2.28, 5.11, 29.6], [-2.89, 1.41, 29.64], [-2.21, 2.29, 27.88], [-2.9, 4.23, 27.81], [-7.45, 3.55, 49.86], [-0.15, 5.3, 50.43], [-2.23, 2.36, 48.53], [-0.21, 2.38, 48.49], [-7.62, 3.3, 46.77], [-0.21, 5.2, 46.8], [-7.62, 0.49, 45.08], [-0.21, 2.38, 45.08], [-7.62, 3.3, 43.37], [-0.21, 5.19, 43.37], [-7.62, 0.49, 41.66], [-0.21, 2.38, 41.66], [-7.62, 3.3, 39.95], [-0.21, 5.19, 39.95], [-2.23, 2.36, 38.24], [-0.21, 2.38, 38.24], [-7.62, 3.3, 36.53], [-0.21, 5.19, 36.52], [-7.62, 0.49, 34.81], [-0.21, 2.38, 34.81], [-7.62, 3.3, 33.1], [-0.21, 5.19, 33.1], [-7.63, 0.49, 31.42], [-0.21, 2.39, 31.43], [-7.57, 3.32, 29.79], [-0.25, 5.17, 29.72], [-7.45, 0.76, 28.42], [-0.17, 2.5, 28.08], [-4.76, 1.68, 49.86], [-5.53, 3.43, 50.43], [-7.61, 0.49, 48.53], [-5.59, 0.51, 48.49], [-4.93, 1.42, 46.77], [-5.59, 3.32, 46.8], [-4.92, 4.23, 45.08], [-5.59, 0.51, 45.08], [-4.92, 1.42, 43.37], [-5.59, 3.32, 43.37], [-4.92, 4.23, 41.66], [-5.59, 0.51, 41.66], [-4.92, 1.42, 39.95], [-5.59, 3.32, 39.95], [-7.62, 0.49, 38.24], [-5.59, 0.51, 38.24], [-4.92, 1.42, 36.53], [-5.59, 3.32, 36.52], [-4.92, 4.23, 34.81], [-5.59, 0.51, 34.81], [-4.92, 1.42, 33.1], [-5.59, 3.32, 33.1], [-4.92, 4.26, 31.4], [-5.59, 0.53, 31.39], [-4.91, 1.48, 29.7], [-5.57, 3.38, 29.7], [-5.05, 4.29, 27.88], [-5.55, 0.69, 27.92]], "relaxed_positions_A": [[-2.06, 1.4, 7.17], [-4.04, 5.62, 8.19], [-1.98, 2.59, 8.43], [-0.07, 2.93, 8.35], [-2.08, 4.35, 9.68], [-2.05, 1.46, 9.84], [-4.02, 2.79, 11.19], [-1.93, 5.54, 11.15], [-0.09, 5.61, 11.14], [-2.06, 1.41, 12.57], [-2.06, 4.22, 12.57], [-4.03, 0.0, 13.98], [-1.95, 2.81, 13.98], [-0.08, 2.81, 13.98], [-2.06, 4.22, 15.38], [-2.06, 1.41, 15.38], [-4.03, 2.81, 16.79], [-1.95, 0.0, 16.79], [-0.08, 0.0, 16.79], [-2.06, 1.41, 18.2], [-2.06, 4.22, 18.2], [-4.03, 0.0, 19.6], [-1.95, 2.81, 19.6], [-0.08, 2.81, 19.6], [-2.06, 4.21, 21.05], [-2.06, 1.39, 21.03], [-4.03, 2.81, 22.36], [-1.92, 5.59, 22.39], [-0.08, 5.61, 22.44], [-2.04, 1.38, 23.82], [-2.06, 4.28, 23.91], [-4.01, 0.03, 25.22], [-1.98, 2.71, 25.07], [-0.13, 2.82, 25.16], [-2.3, 1.64, 26.63], [-6.1, 1.4, 7.17], [-0.0, 5.62, 8.19], [-6.02, 2.59, 8.43], [-4.11, 2.93, 8.35], [-6.12, 4.35, 9.68], [-6.09, 1.46, 9.84], [-8.06, 2.79, 11.19], [-5.97, 5.54, 11.15], [-4.13, 5.61, 11.14], [-6.1, 1.41, 12.57], [-6.1, 4.22, 12.57], [-8.06, 0.0, 13.98], [-5.99, 2.81, 13.98], [-4.12, 2.81, 13.98], [-6.1, 4.22, 15.38], [-6.1, 1.41, 15.38], [-8.06, 2.81, 16.79], [-5.99, 0.0, 16.79], [-4.12, 0.0, 16.79], [-6.1, 1.41, 18.2], [-6.1, 4.22, 18.2], [-8.06, 0.0, 19.6], [-5.99, 2.81, 19.6], [-4.12, 2.81, 19.6], [-6.1, 4.22, 21.04], [-6.1, 1.41, 21.06], [-8.05, 2.8, 22.42], [-6.0, 0.02, 22.42], [-4.14, 0.0, 22.44], [-6.15, 1.32, 23.96], [-6.14, 4.22, 23.87], [-0.03, 5.57, 25.47], [-5.93, 2.89, 25.13], [-4.1, 2.79, 25.0], [-5.76, 3.86, 26.71], [-2.11, 5.46, 49.9], [-2.88, 1.59, 50.47], [-4.96, 4.28, 48.57], [-2.94, 4.3, 48.53], [-2.28, 5.21, 46.81], [-2.94, 1.49, 46.83], [-2.28, 2.4, 45.12], [-2.94, 4.3, 45.12], [-2.28, 5.21, 43.41], [-2.94, 1.48, 43.41], [-2.28, 2.4, 41.7], [-2.94, 4.3, 41.7], [-2.28, 5.21, 39.98], [-2.94, 1.48, 39.98], [-4.97, 4.27, 38.27], [-2.94, 4.3, 38.27], [-2.28, 5.21, 36.56], [-2.94, 1.48, 36.56], [-2.28, 2.4, 34.85], [-2.94, 4.3, 34.85], [-2.28, 5.21, 33.14], [-2.94, 1.48, 33.14], [-2.27, 2.37, 31.4], [-2.94, 4.28, 31.41], [-2.32, 5.14, 29.64], [-2.93, 1.44, 29.66], [-2.2, 2.3, 27.91], [-2.92, 4.23, 27.85], [-7.5, 3.59, 49.9], [-0.19, 5.34, 50.47], [-2.27, 2.4, 48.57], [-0.25, 2.42, 48.53], [-7.66, 3.34, 46.81], [-0.25, 5.24, 46.83], [-7.66, 0.52, 45.12], [-0.25, 2.42, 45.12], [-7.66, 3.34, 43.41], [-0.25, 5.23, 43.41], [-7.66, 0.52, 41.7], [-0.25, 2.42, 41.7], [-7.66, 3.34, 39.98], [-0.25, 5.23, 39.98], [-2.28, 2.4, 38.27], [-0.25, 2.42, 38.27], [-7.66, 3.34, 36.56], [-0.25, 5.23, 36.56], [-7.66, 0.52, 34.85], [-0.25, 2.42, 34.85], [-7.66, 3.34, 33.14], [-0.25, 5.23, 33.14], [-7.66, 0.53, 31.46], [-0.25, 2.42, 31.46], [-7.6, 3.35, 29.82], [-0.29, 5.21, 29.76], [-7.49, 0.8, 28.46], [-0.18, 2.56, 28.06], [-4.8, 1.71, 49.9], [-5.57, 3.47, 50.47], [-7.66, 0.53, 48.57], [-5.64, 0.55, 48.53], [-4.97, 1.46, 46.81], [-5.63, 3.36, 46.83], [-4.97, 4.27, 45.12], [-5.63, 0.55, 45.12], [-4.97, 1.46, 43.41], [-5.63, 3.36, 43.41], [-4.97, 4.27, 41.7], [-5.63, 0.55, 41.7], [-4.97, 1.46, 39.98], [-5.63, 3.36, 39.98], [-7.66, 0.52, 38.27], [-5.63, 0.55, 38.27], [-4.97, 1.46, 36.56], [-5.63, 3.36, 36.56], [-4.97, 4.27, 34.85], [-5.63, 0.55, 34.85], [-4.97, 1.46, 33.14], [-5.63, 3.36, 33.14], [-4.95, 4.29, 31.43], [-5.63, 0.56, 31.42], [-4.95, 1.51, 29.73], [-5.6, 3.41, 29.71], [-5.06, 4.31, 27.87], [-5.6, 0.71, 27.93]], "largest_force_eV_per_A": 0.025}, "notes_on_the_results": {"warnings": ["The slab of BaTiO₃ carries a field, by which its levels are put 0.23 eV lower at the interface than in its middle. The values are less sure for that.", "BaTiO₃'s bare levels, and so the dipole, are those of its partly filled plane, and may be far from a real surface's. So may the line-up, where the crystals hardly bond.", "Alone, the slab of BAs has states deep in its gap, as a face that isn't fully reconstructed does. Its bare levels, the dipole and the work may therefore be far from a real surface's, and so may the line-up where the crystals hardly bond.", "In r²SCAN's narrower gaps the two crystals' bands overlap, so charge that passes between them may make the offsets too small.", "The joined cell has rearranged, moving an atom of O in BaTiO₃ by 2.5 Å, and another search could end elsewhere.", "Alone, the slab of BaTiO₃ has rearranged, moving an atom of O by 2.8 Å. Its bare levels are that slab's, and the work is measured against it."]}, "run_times": ["structure search with the learned potential PET-MAD and D3 (154 atoms): 451 s on 16 vCPUs (AMD EPYC).", "r²SCAN+rVV10 potentials and edges of a bulk crystal in our DFT code, 2 runs (2 to 5 atoms): 4 to 7 s each on 16 vCPUs (AMD EPYC, Intel Xeon).", "HSE06 band edges of a bulk crystal in our DFT code, 2 runs (2 to 5 atoms): 8 to 14 s each on 16 vCPUs (Intel Xeon).", "r²SCAN+rVV10 relaxation of a slab in our DFT code, 3 runs (70 to 154 atoms): 46 to 335 s each on 16 vCPUs (AMD EPYC).", "r²SCAN+rVV10 single point of a slab in our DFT code, 3 runs (70 to 154 atoms): 42 to 290 s each on 16 vCPUs (AMD EPYC, Intel Xeon)."]}